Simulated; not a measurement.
{"property": "binding of a point defect to a dislocation", "host": "Nb", "host_structure": "bcc", "dislocation": "1/2⟨111⟩ screw dislocation", "burgers_vector": "1/2⟨111⟩, 2.83 Å long", "line": "⟨111⟩", "defect": "Rh in place of Nb", "series": ["Substitutes for Nb, and its vacancy, at the 1/2⟨111⟩ screw dislocation in Nb, by defect", "Rh in place of Nb at the dislocations of Nb, by dislocation", "Substitutional Rh at the 1/2⟨111⟩ screw dislocation in bcc elements, by host"], "definition": "The defect's energy in the perfect crystal less that at its best place found at the core, each over the same cell without it, so that a positive value means attraction. The defect is defined by the atoms added and removed, and may take any shape.", "cell": "A periodic cell of 405 atoms, 8.5 Å long along the line, has two straight dislocations of opposite sign. Each lies 20 Å from the nearest other, and the cell was strained to cancel its mean normal stresses across the line, which leaves shear stresses of up to 0.1 GPa. One dislocation takes the defect.", "method": "Plane-wave PAW DFT in our DFT code, at 0 K, with no vibrations or spin–orbit coupling. Every run has a cutoff of 330 eV (the middle of its fade, and below the program's default for many elements) and Gaussian smearing of 0.25 eV. PBEsol relaxed the structures, at its own lattice. The values in r²SCAN and RPBE are single points on those, scaled to each one's own volume. Each supercell's energy follows our DFT code's search for lower electronic states, magnetic ones included. The reference is a perfect supercell of 216 atoms with the same length along the line. Forces are under 0.02 eV/Å, with the atoms over 11 Å across the line from the defect held, on a 1×1×2 k-mesh that is shifted by a quarter step. Half-shifted meshes of 2×2×7 and 3×3×7 in the two cells, run from the same moments with no new search, change PBEsol's binding by +0.02 eV, which is added to each method's value. They also decide between places within 0.08 eV.", "search": "At the core the learned potential PET-MAD made 31 relaxations, from unlike sites and from random leaps. DFT relaxed 5 structures: the lowest of those and some sites picked for their strain or bonding. The perfect crystal was searched likewise, with 1 in DFT.", "known_errors": "This kind of calculation narrowly missed its check against measurements. r²SCAN gave 9 of 13 bindings within a factor of 1.5 (median error 18%), while H in Al, N in Fe, O in Ta and Ag in Al were 36 to 70% too weak. Differences between like cases had 13 of 16 signs right, but a median error of 53%, where 50% was allowed. That covers only the hosts Al, Fe, Ni, Cu, Ag, Ta and W. In a test with embedded-atom potentials, this cell bound a vacancy 1% more strongly in W and 7% more strongly in Fe than a cell over twice as wide. In 5 DFT repeats, a line at least half as long again changed the binding by 0.015 eV (3%) on average. In 11 random cases, a search twice as wide and from another seed changed none by over 0.03 eV (3%). On nine bindings in Al, Cu, Mo and W, eight of them in smaller cells, r²SCAN in VASP differed by 0.012 eV (2%) on average, and by at most 0.035 eV (9%). On 27 in Al, Nb and Ta it differed by 0.029 eV (4%) on average, and most for Fe, whose moments differed too: by 0.12 eV (14%) in Ta, and by 0.23 eV in Nb, where our DFT code found no binding. In 58 tests of r²SCAN, PBEsol and RPBE on small cells, these settings gave forces within 0.5% of those at 600 eV with the default cores.", "doubts": ["Some of these results are doubtful; see the notes after them."], "binding_energy_eV": {"PBEsol": -0.08, "r²SCAN": -0.06, "RPBE": -0.05}, "agreement": "All find repulsion. They span 0.03 eV, or 47% of their mean size.", "by_place": {"about": "PBEsol's binding at each unlike place that it relaxed, on the relaxations' mesh, plus the finer meshes' change of the best place's binding. So the other rows can be 0.1 eV off.", "columns": ["x from the core's middle (Å)", "y", "the clean site's volume (% over the crystal's)", "nearest atoms", "binding (eV)"], "rows": [[1.5, 8.8, -0.6, "14 Nb at 2.73–3.32 Å", -0.08], [9.7, -9.7, 0.1, "14 Nb at 2.78–3.27 Å", -0.01, "between the dislocations"], [-4.0, -5.2, 0.6, "14 Nb at 2.75–3.35 Å", -0.16], [-2.6, 1.8, 0.8, "12 Nb at 2.68–3.24 Å", -0.29], [-1.2, -0.6, 2.8, "12 Nb at 2.69–3.36 Å", -0.32]]}, "structures_in_PBEsol": {"about": "Of the main states. Atoms are given in Å from the guest, with z along the line, and at the core y normal to {110}. The crystal's nearest neighbours are 2.83 Å apart. A Löwdin charge depends on its basis, and suits only a comparison of the two places.", "clean_core": {"atoms_unlike_the_crystal's_by_common_neighbour_analysis_in_2.83_ang_of_line": {"other": 3}}, "at_the_core": {"ang_from_the_core's_middle": 8.9, "clean_site's_Voronoi_volume_percent_over_the_crystal's": -0.6, "nearest_atoms": "14 Nb at 2.73–3.32 Å", "ang_off_its_site": 0.0, "host_atoms_that_moved_over_0.3_bonds": 0, "Lowdin_charge_e": 0.21, "moment_added_to_the_cell_muB": 0.0, "atoms": ["Rh 0.00 0.00 0.00", "Nb 2.61 0.00 0.81", "Nb -2.61 0.00 -0.79", "Nb 0.00 0.00 -2.80", "Nb 0.00 0.00 2.80", "Nb 1.29 2.31 -1.00", "Nb -1.30 2.31 1.01", "Nb -1.30 -2.31 1.02", "Nb 1.29 -2.32 -1.03", "Nb -1.31 -2.32 -1.80", "Nb 1.30 -2.33 1.79", "Nb 1.30 2.32 1.81", "Nb -1.31 2.32 -1.81", "Nb 2.61 -0.01 -2.02", "Nb -2.62 0.00 2.04"]}, "in_the_perfect_crystal": {"nearest_atoms": "14 Nb at 2.80–3.26 Å", "ang_off_its_site": 0.0, "host_atoms_that_moved_over_0.3_bonds": 0, "Lowdin_charge_e": 0.2, "moment_added_to_the_cell_muB": 0.0, "atoms": ["Rh 0.00 0.00 0.00", "Nb 0.00 0.00 -2.80", "Nb 0.00 0.00 2.80", "Nb -1.32 -2.29 0.94", "Nb 1.32 2.29 -0.94", "Nb 2.64 0.00 0.94", "Nb -2.64 0.00 -0.94", "Nb -1.32 2.29 0.94", "Nb 1.32 -2.29 -0.94", "Nb 1.33 2.30 1.88", "Nb -1.33 -2.30 -1.88", "Nb 1.33 -2.30 1.88", "Nb -2.66 0.00 1.88", "Nb -1.33 2.30 -1.88", "Nb 2.66 0.00 -1.89"]}}, "notes_on_the_results": {"doubts": ["The defect is hardly bound or is repelled, so the value is only that of the best place tried, 9 Å from the core's middle, and would tend to zero farther out."]}, "run_times": ["PBEsol relaxation of the host alone in the dipole's cell, with a search for lower electronic states, in our DFT code (405 atoms): 86 s on one H200.", "a search of a defect's sites and shapes, with the learned potential PET-MAD, 2 runs (216 to 405 atoms): 59 to 99 s each on 16 vCPUs (AMD EPYC, Intel Xeon).", "PBEsol relaxation of the defect in the dipole's cell, with a search for lower electronic states, in our DFT code, 5 runs (405 atoms): 79 to 91 s each on one H100.", "PBEsol single point of the host alone in the dipole's cell, on a finer mesh, in our DFT code (405 atoms): 27 s on one H200.", "PBEsol single point of the defect in the dipole's cell, on a finer mesh, in our DFT code (405 atoms): 30 s on one H100.", "r²SCAN single point of the defect in the dipole's cell, with a search for lower electronic states, in our DFT code (405 atoms): 130 s on one H100.", "r²SCAN single point of the host alone in the dipole's cell, with a search for lower electronic states, in our DFT code (405 atoms): 124 s on one H100.", "RPBE single point of the defect in the dipole's cell, with a search for lower electronic states, in our DFT code (405 atoms): 73 s on one H100.", "RPBE single point of the host alone in the dipole's cell, with a search for lower electronic states, in our DFT code (405 atoms): 76 s on one H200.", "PBEsol relaxation of the host alone in the perfect supercell, with a search for lower electronic states, in our DFT code (216 atoms): 707 s on 16 vCPUs (AMD EPYC).", "PBEsol relaxation of the defect in the perfect supercell, with a search for lower electronic states, in our DFT code (216 atoms): 1,350 s on 16 vCPUs (AMD EPYC 9755).", "PBEsol single point of the host alone in the perfect supercell, on a finer mesh, in our DFT code (216 atoms): 22 s on one H200.", "PBEsol single point of the defect in the perfect supercell, on a finer mesh, in our DFT code (216 atoms): 22 s on one H100.", "r²SCAN single point of the defect in the perfect supercell, with a search for lower electronic states, in our DFT code (216 atoms): 43 s on one H100.", "r²SCAN single point of the host alone in the perfect supercell, with a search for lower electronic states, in our DFT code (216 atoms): 1,597 s on 16 vCPUs (AMD EPYC).", "RPBE single point of the defect in the perfect supercell, with a search for lower electronic states, in our DFT code (216 atoms): 26 s on one H100.", "RPBE single point of the host alone in the perfect supercell, with a search for lower electronic states, in our DFT code (216 atoms): 891 s on 16 vCPUs (AMD EPYC)."]}